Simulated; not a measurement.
{"formula": "Ca3Al2(SeO3)6", "space_group": "R-3c", "property": "band gap", "method": {"name": "HSE06, without phonons or spin–orbit coupling, but for the values that name the coupling", "program": "dft", "known_error": "In our tests on crystals other than halides to which it gave 4 to 6 eV, HSE06 missed 14 measured band gaps by 0.4 eV on average, nearly always too narrow, and 28 edges of absorption by as much, either way."}, "notes": ["Coordinates of k are in the reciprocal axes of the conventional cell."], "structure": {"cell": {"a": 8.452, "c": 38.106}, "sites": [["Ca", "18e", 0.4112, 0, 0.25], ["Al", "6a", 0, 0, 0.25], ["Al", "6b", 0, 0, 0], ["Se", "36f", 0.0058, 0.2905, 0.8039], ["O", "36f", 0.0504, 0.1982, 0.0305], ["O", "36f", 0.057, 0.2263, 0.3899], ["O", "36f", 0.0925, 0.213, 0.2207]], "relaxed_in": "r²SCAN", "starting_structure": "a guess, made by putting other elements into another crystal's structure, and relaxing or resizing it with learned potentials"}, "values": {"band_gap_eV": 5.32, "gap_type": "indirect", "valence_top_at": "zone-boundary point k = (0, 0.5, 1)", "conduction_bottom_at": "Γ", "least_direct_gap_eV": 5.36, "least_direct_gap_at": "Γ", "band_gap_with_spin_orbit_eV": 5.31}, "ground_state": {"method": "r²SCAN", "program": "dft", "energy_above_hull_meV_per_atom": 0, "band_gap_eV": 4.33, "magnetic_order": "none"}, "notes_on_the_results": {"notes": ["The gap with spin–orbit coupling is HSE06's, less the 0.01 eV that the coupling takes from the gap in r²SCAN on this structure."]}, "run_times": {"this_property": ["HSE06 single point with band energies (58 atoms, 16 k-points, bands at 2 k-points): 55 s on 32 vCPUs (AMD EPYC).", "r²SCAN+SOC single point with band energies (58 atoms, 16 k-points, with a search for the band edges over many further k-points): 46 s on 16 vCPUs (Intel Xeon).", "Together these used 42 vCPU-minutes.", "Of these, the runs added for a study of the band edges with spin–orbit coupling (methods run: r²SCAN+SOC) used 12 vCPU-minutes.", "A calculation may also rest on runs that weren't added for it."]}}